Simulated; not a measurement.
{"material": "P4/nmm SnO(001) on C2/m Sb₂AsS₂(20-1)", "family": "junctions of semiconductors and insulators", "design": {"substrate": "Sb2AsS2", "film": "SnO", "fit": 1}, "method": "One abrupt interface between two stoichiometric slabs in vacuum, at 0 K, with the film strained to the substrate. Indices are on the axes of each space group's standard setting. Each crystal was relaxed beforehand in r²SCAN+rVV10 in VASP. The learned potential PET-MAD ranked its faces and endings, and with D3 chose the arrangement, and but for magnetic metals and some other magnets set the film's thinning and inner displacements and each slab's far face, which DFT holds as they are. r²SCAN+rVV10 in our DFT code (PAW, 480 eV, dipole correction) relaxed up to 6 Å on each side of the interface, and the same atoms of each slab alone, for up to three pairs of endings. The values are those of the pair with the highest work of separation less the cost of its two cuts, which is the potential's less what the bare slabs gain in DFT. Band edges are those of the unstrained bulk crystals in HSE06, plus any spin–orbit shift from r²SCAN in VASP, lined up by the atoms' potentials in each slab's middle, and followed to the interface along any field there.", "check_against_measurements": {"summary": "The valence offsets were compared with published measurements on 103 pairs, whatever face was measured, and the conduction offsets on 40, many of them derived from measured gaps. They were 0.91 and 0.93 eV off (root mean square). Half of the valence offsets were within 0.38 eV, but 19 missed by over 1 eV, and the worst by 3.9 eV. Sorted afterwards, those with a face that is said to be made neutral by a partly filled plane, or with a warning of a field, did no better than predicting no change, and those with a gap of over 6 eV were about 1.2 eV off. The work and the dipole are unchecked. About a fifth of the library was added after this comparison: most of its magnets, ordered alloys and semimetals, every crystal of over 24 atoms, and those with Pr, Nd or a noble gas.", "properties": {"valence offset": {"bar": "missed, with a mean error in a change of 0.92 eV, against a bar of 0.35 and 1.76 for predicting no change", "least_change_taken_as_resolved": "0.95 eV"}, "conduction offset": {"bar": "missed, with a mean error in a change of 0.70 eV, against a bar of 0.35 and 1.42 for predicting no change", "least_change_taken_as_resolved": "0.95 eV"}}}, "known_limit": "Our DFT code often warns that a k-mesh, which is shifted off Γ, lacks the crystal's symmetry. For 107 bulk crystals with that warning, the HSE06 gaps were within 0.1 eV of VASP's. Its effect on the slabs is untested.", "warnings": ["Nothing tests how far the two crystals would react in time, or whether this interface could be grown. Other faces, endings or oxygen contents can give very different values."], "caution": "Some of these results are doubtful; see the notes after them.", "substrate": {"formula": "Sb2AsS2", "space_group": "C2/m", "lattice_lengths_A": [10.871, 3.943, 12.561], "face": "(20-1)", "cells_in_the_ending": 1, "outer_planes_before_relaxing": "Sb₂AsS, S at 0.5 Å, SbAsS₂ at 2.6 Å, Sb at 2.9 Å", "on_the_relaxed_bare_face": "each element's outermost atom lies at a depth of 0.0 Å for Sb, 0.2 Å for As and 0.2 Å for S", "hse06_gap_eV": 0.61, "r2scan_rvv10_gap_without_spin_orbit_coupling_eV": 0.35, "spin_orbit_coupling_included": true, "bare_ionisation_energy_eV": 4.53, "bare_electron_affinity_eV": 3.92}, "film": {"formula": "SnO", "space_group": "P4/nmm", "lattice_lengths_A": [3.797, 3.797, 4.771], "face": "(001)", "cells_in_the_ending": 1, "outer_planes_before_relaxing": "Sn, O₂ at 1.2 Å, Sn at 2.3 Å", "on_the_relaxed_bare_face": "each element's outermost atom lies at a depth of 0.0 Å for Sn and 1.1 Å for O", "note": "The lattice lengths are the unstrained crystal's, and the bare levels the strained film's.", "hse06_gap_eV": 0.24, "r2scan_rvv10_gap_without_spin_orbit_coupling_eV": -0.01, "spin_orbit_coupling_included": true, "bare_ionisation_energy_eV": 4.3, "bare_electron_affinity_eV": 4.06}, "fit": "6 cells of SnO(001) on 2 of Sb₂AsS₂(20-1), with [100] along [010], in 90.2 Å² and 220 atoms; the film is strained by +3.9% and +0.4% in the plane and −0.5% along its normal", "values": {"valence_offset_eV": -0.04, "conduction_offset_eV": -0.41, "work_of_separation_J_per_m2": 0.33, "shortest_distance_across_A": 3.34, "interface_dipole_eV": -0.27, "alignment": "between types I and II, as the two valence edges are nearly level"}, "standard_errors": {"valence_offset_eV": 0.2, "conduction_offset_eV": 0.2, "interface_dipole_eV": 0.2}, "definitions": {"valence_offset_eV": "The film's valence edge less the substrate's.", "conduction_offset_eV": "The film's conduction edge less the substrate's.", "work_of_separation_J_per_m2": "The energy to part the interface into two relaxed slabs, with the film still strained.", "shortest_distance_across_A": "The shortest distance between an atom of the substrate and one of the film.", "interface_dipole_eV": "How far joining raises the film's levels against the substrate's, from where a common vacuum level puts them.", "standard_errors": "Rough allowances for tied endings, a field in a slab, charge in r²SCAN's bands or a semimetal's gap on the k-mesh. They aren't statistical, and leave out the method's own error."}, "search": ["the learned potential PET-MAD, with D3's dispersion, relaxed 32 placings, and has a work of separation of 0.31 J/m² for this one", "Sb₂AsS₂ ends, before relaxing and in one cell of its face, in Sb₂AsS, S at 0.5 Å, SbAsS₂ at 2.6 Å, Sb at 2.9 Å", "SnO ends, before relaxing and in one cell of its face, in Sn, O₂ at 1.2 Å, Sn at 2.3 Å"], "other_endings": [], "bonding": "shortest distance across 3.34 Å (Sn–Sb, the film's atom first); contacts within 1.17 times their covalent radii and 0.7 Å of both atoms' shortest: none", "structure": {"cell_A": [[3.943, 0.0, 0.0], [0.0, 22.874, 0.0], [0.0, 0.0, 64.0]], "symbols": "Sb S As Sb S S Sb As S Sb Sb S As Sb S S Sb As S Sb Sb S As Sb S S Sb As S Sb Sb S As Sb S S Sb As S Sb Sb S As Sb S S Sb As S Sb Sb S As Sb S S Sb As S Sb Sb S As Sb S S Sb As S Sb Sb S As Sb S S Sb As S Sb Sb S As Sb S S Sb As S Sb Sb S As Sb S S Sb As S Sb Sn O O Sn Sn O O Sn Sn O O Sn Sn O O Sn Sn O O Sn Sn O O Sn Sn O O Sn Sn O O Sn Sn O O Sn Sn O O Sn Sn O O Sn Sn O O Sn Sn O O Sn Sn O O Sn Sn O O Sn Sn O O Sn Sn O O Sn Sn O O Sn Sn O O Sn Sn O O Sn Sn O O Sn Sn O O Sn Sn O O Sn Sn O O Sn Sn O O Sn Sn O O Sn Sn O O Sn Sn O O Sn Sn O O Sn Sn O O Sn", "substrate_atoms": 100, "positions_from_the_learned_potential_A": [[1.97, 3.24, 7.37], [0.0, 0.34, 7.55], [3.94, 5.05, 7.57], [0.0, 9.79, 7.57], [1.97, 7.94, 7.81], [1.97, 2.51, 9.72], [3.94, 0.66, 9.96], [3.94, 5.41, 9.96], [0.0, 10.1, 9.99], [1.97, 7.23, 10.19], [0.0, 3.34, 12.74], [1.97, 0.44, 12.98], [1.97, 5.16, 12.99], [1.97, 9.87, 13.0], [3.94, 8.03, 13.26], [3.94, 2.62, 15.14], [1.97, 0.78, 15.4], [1.97, 5.49, 15.41], [1.97, 10.21, 15.42], [3.94, 7.31, 15.66], [1.97, 3.45, 18.18], [0.0, 0.55, 18.42], [3.94, 5.27, 18.43], [3.94, 9.98, 18.44], [1.97, 8.14, 18.7], [1.97, 2.74, 20.58], [3.94, 0.89, 20.84], [3.94, 5.6, 20.84], [3.94, 10.32, 20.86], [1.97, 7.43, 21.1], [0.0, 3.56, 23.61], [1.97, 0.66, 23.85], [1.97, 5.38, 23.86], [1.97, 10.1, 23.87], [3.94, 8.25, 24.13], [3.94, 2.85, 26.01], [1.97, 1.0, 26.27], [1.97, 5.72, 26.28], [1.97, 10.43, 26.29], [3.94, 7.54, 26.53], [1.97, 3.67, 29.09], [0.01, 0.73, 29.25], [0.0, 5.49, 29.4], [0.02, 10.15, 29.27], [1.98, 8.33, 29.5], [1.97, 2.87, 31.44], [0.01, 1.02, 31.68], [0.0, 5.79, 31.82], [0.01, 10.5, 31.69], [1.97, 7.65, 31.98], [3.94, 14.67, 7.37], [1.97, 11.78, 7.55], [1.97, 16.48, 7.57], [1.97, 21.23, 7.57], [0.0, 19.38, 7.81], [0.0, 13.94, 9.72], [1.97, 12.09, 9.96], [1.97, 16.85, 9.96], [1.98, 21.53, 9.99], [3.94, 18.67, 10.19], [1.97, 14.77, 12.74], [0.0, 11.88, 12.98], [3.94, 16.59, 12.99], [3.94, 21.31, 13.0], [1.97, 19.46, 13.26], [1.97, 14.06, 15.14], [3.94, 12.22, 15.4], [3.94, 16.93, 15.41], [3.94, 21.65, 15.42], [1.97, 18.75, 15.66], [0.0, 14.88, 18.18], [1.97, 11.99, 18.42], [1.97, 16.71, 18.43], [1.97, 21.42, 18.44], [3.94, 19.57, 18.7], [3.94, 14.17, 20.58], [1.97, 12.33, 20.84], [1.97, 17.04, 20.84], [1.97, 21.76, 20.86], [3.94, 18.86, 21.1], [1.97, 15.0, 23.61], [0.0, 12.1, 23.85], [3.94, 16.82, 23.86], [3.94, 21.53, 23.87], [1.97, 19.69, 24.13], [1.97, 14.29, 26.01], [3.94, 12.44, 26.27], [3.94, 17.15, 26.28], [3.94, 21.87, 26.29], [1.97, 18.98, 26.53], [0.0, 15.03, 29.08], [1.98, 12.18, 29.25], [1.98, 16.85, 29.31], [1.98, 21.6, 29.25], [0.01, 19.75, 29.53], [0.01, 14.33, 31.47], [1.98, 12.47, 31.68], [1.97, 17.22, 31.72], [1.98, 21.92, 31.66], [0.0, 19.06, 31.92], [0.03, 16.31, 56.63], [0.03, 18.22, 55.46], [2.0, 16.31, 55.53], [2.0, 18.22, 54.37], [0.04, 16.31, 51.72], [0.04, 18.21, 50.57], [2.01, 16.31, 50.62], [2.01, 18.22, 49.47], [0.04, 16.31, 46.97], [0.04, 18.21, 45.82], [2.01, 16.31, 45.87], [2.01, 18.22, 44.72], [0.04, 16.31, 42.23], [0.04, 18.21, 41.07], [2.01, 16.31, 41.13], [2.01, 18.22, 39.97], [0.03, 16.3, 37.26], [0.03, 18.24, 36.18], [2.0, 16.33, 36.16], [2.01, 18.27, 35.09], [0.03, 12.5, 56.63], [0.03, 14.41, 55.46], [2.0, 12.5, 55.53], [2.0, 14.4, 54.37], [0.04, 12.5, 51.72], [0.04, 14.4, 50.57], [2.01, 12.5, 50.62], [2.01, 14.4, 49.47], [0.04, 12.5, 46.97], [0.04, 14.4, 45.82], [2.01, 12.5, 45.87], [2.01, 14.4, 44.72], [0.04, 12.5, 42.23], [0.04, 14.4, 41.07], [2.01, 12.5, 41.13], [2.01, 14.4, 39.97], [0.03, 12.51, 37.23], [0.03, 14.42, 36.08], [2.0, 12.5, 36.13], [2.0, 14.43, 34.97], [0.03, 8.69, 56.63], [0.03, 10.59, 55.46], [2.0, 8.69, 55.53], [2.0, 10.59, 54.37], [0.04, 8.68, 51.72], [0.04, 10.59, 50.57], [2.01, 8.68, 50.62], [2.01, 10.59, 49.47], [0.04, 8.68, 46.97], [0.04, 10.59, 45.82], [2.01, 8.68, 45.87], [2.01, 10.59, 44.72], [0.04, 8.68, 42.23], [0.04, 10.59, 41.07], [2.01, 8.68, 41.13], [2.01, 10.59, 39.97], [0.03, 8.7, 37.26], [0.03, 10.58, 36.1], [2.0, 8.66, 36.16], [2.0, 10.58, 34.99], [0.03, 4.88, 56.63], [0.03, 6.78, 55.46], [2.0, 4.87, 55.53], [2.0, 6.78, 54.37], [0.04, 4.87, 51.72], [0.04, 6.78, 50.57], [2.01, 4.87, 50.62], [2.01, 6.78, 49.47], [0.04, 4.87, 46.97], [0.04, 6.78, 45.82], [2.01, 4.87, 45.87], [2.01, 6.78, 44.72], [0.04, 4.87, 42.23], [0.04, 6.78, 41.07], [2.01, 4.87, 41.13], [2.01, 6.78, 39.97], [0.03, 4.87, 37.34], [0.03, 6.76, 36.13], [2.0, 4.88, 36.24], [2.0, 6.74, 35.09], [0.03, 1.06, 56.63], [0.03, 2.97, 55.46], [2.0, 1.06, 55.53], [2.0, 2.97, 54.37], [0.04, 1.06, 51.72], [0.04, 2.96, 50.57], [2.01, 1.06, 50.62], [2.01, 2.97, 49.47], [0.04, 1.06, 46.97], [0.04, 2.96, 45.82], [2.01, 1.06, 45.87], [2.01, 2.97, 44.72], [0.04, 1.06, 42.23], [0.04, 2.96, 41.07], [2.01, 1.06, 41.13], [2.01, 2.97, 39.97], [0.03, 1.08, 37.42], [0.03, 2.97, 36.23], [2.0, 1.08, 36.34], [2.0, 2.93, 35.11], [0.03, 20.12, 56.63], [0.03, 22.03, 55.46], [2.0, 20.12, 55.53], [2.0, 22.03, 54.37], [0.04, 20.12, 51.72], [0.04, 22.03, 50.57], [2.01, 20.12, 50.62], [2.01, 22.03, 49.47], [0.04, 20.12, 46.97], [0.04, 22.03, 45.82], [2.01, 20.12, 45.87], [2.01, 22.03, 44.72], [0.04, 20.12, 42.23], [0.04, 22.03, 41.07], [2.01, 20.12, 41.13], [2.01, 22.03, 39.97], [0.03, 20.13, 37.39], [0.03, 22.05, 36.27], [2.0, 20.14, 36.3], [2.01, 22.06, 35.16]], "relaxed_positions_A": [[1.97, 3.24, 7.37], [0.0, 0.34, 7.55], [3.94, 5.05, 7.57], [0.0, 9.79, 7.57], [1.97, 7.94, 7.81], [1.97, 2.51, 9.72], [3.94, 0.66, 9.96], [3.94, 5.41, 9.96], [0.0, 10.1, 9.99], [1.97, 7.23, 10.19], [0.0, 3.34, 12.74], [1.97, 0.44, 12.98], [1.97, 5.16, 12.99], [1.97, 9.87, 13.0], [3.94, 8.03, 13.26], [3.94, 2.62, 15.14], [1.97, 0.78, 15.4], [1.97, 5.49, 15.41], [1.97, 10.21, 15.42], [3.94, 7.31, 15.66], [1.97, 3.45, 18.18], [0.0, 0.55, 18.42], [3.94, 5.27, 18.43], [3.94, 9.98, 18.44], [1.97, 8.14, 18.7], [1.97, 2.74, 20.58], [3.94, 0.89, 20.84], [3.94, 5.6, 20.84], [3.94, 10.32, 20.86], [1.97, 7.43, 21.1], [0.0, 3.56, 23.61], [1.97, 0.66, 23.85], [1.97, 5.38, 23.86], [1.97, 10.1, 23.87], [3.94, 8.25, 24.13], [3.94, 2.85, 26.01], [1.97, 1.0, 26.27], [1.97, 5.72, 26.28], [1.97, 10.43, 26.29], [3.94, 7.54, 26.53], [1.98, 3.69, 29.07], [0.0, 0.74, 29.32], [0.0, 5.5, 29.38], [0.01, 10.19, 29.28], [1.98, 8.34, 29.51], [1.97, 2.91, 31.44], [-0.0, 1.06, 31.73], [0.0, 5.8, 31.81], [0.01, 10.51, 31.71], [1.98, 7.66, 31.93], [3.94, 14.67, 7.37], [1.97, 11.78, 7.55], [1.97, 16.48, 7.57], [1.97, 21.23, 7.57], [0.0, 19.38, 7.81], [0.0, 13.94, 9.72], [1.97, 12.09, 9.96], [1.97, 16.85, 9.96], [1.98, 21.53, 9.99], [3.94, 18.67, 10.19], [1.97, 14.77, 12.74], [0.0, 11.88, 12.98], [3.94, 16.59, 12.99], [3.94, 21.31, 13.0], [1.97, 19.46, 13.26], [1.97, 14.06, 15.14], [3.94, 12.22, 15.4], [3.94, 16.93, 15.41], [3.94, 21.65, 15.42], [1.97, 18.75, 15.66], [0.0, 14.88, 18.18], [1.97, 11.99, 18.42], [1.97, 16.71, 18.43], [1.97, 21.42, 18.44], [3.94, 19.57, 18.7], [3.94, 14.17, 20.58], [1.97, 12.33, 20.84], [1.97, 17.04, 20.84], [1.97, 21.76, 20.86], [3.94, 18.86, 21.1], [1.97, 15.0, 23.61], [0.0, 12.1, 23.85], [3.94, 16.82, 23.86], [3.94, 21.53, 23.87], [1.97, 19.69, 24.13], [1.97, 14.29, 26.01], [3.94, 12.44, 26.27], [3.94, 17.15, 26.28], [3.94, 21.87, 26.29], [1.97, 18.98, 26.53], [0.0, 15.09, 29.09], [1.98, 12.19, 29.29], [1.98, 16.91, 29.33], [1.98, 21.64, 29.28], [0.0, 19.77, 29.57], [0.01, 14.35, 31.48], [1.98, 12.49, 31.71], [1.98, 17.22, 31.75], [1.97, 21.94, 31.69], [0.0, 19.07, 31.94], [0.02, 16.31, 56.46], [0.02, 18.22, 55.3], [2.0, 16.31, 55.36], [2.0, 18.22, 54.2], [0.03, 16.31, 51.56], [0.03, 18.21, 50.4], [2.0, 16.31, 50.46], [2.0, 18.21, 49.3], [0.03, 16.31, 46.81], [0.03, 18.21, 45.66], [2.0, 16.31, 45.71], [2.0, 18.21, 44.55], [0.03, 16.31, 42.06], [0.03, 18.21, 40.91], [2.0, 16.31, 40.96], [2.0, 18.21, 39.81], [0.03, 16.29, 37.31], [0.03, 18.24, 36.21], [2.0, 16.32, 36.21], [2.0, 18.26, 35.13], [0.02, 12.5, 56.46], [0.02, 14.4, 55.3], [2.0, 12.5, 55.36], [2.0, 14.4, 54.2], [0.03, 12.49, 51.56], [0.03, 14.4, 50.4], [2.0, 12.5, 50.46], [2.0, 14.4, 49.3], [0.03, 12.49, 46.81], [0.03, 14.4, 45.66], [2.0, 12.5, 45.71], [2.0, 14.4, 44.55], [0.03, 12.49, 42.06], [0.03, 14.4, 40.91], [2.0, 12.5, 40.96], [2.0, 14.4, 39.81], [0.03, 12.5, 37.26], [0.03, 14.42, 36.12], [2.0, 12.5, 36.17], [2.0, 14.43, 35.01], [0.02, 8.69, 56.46], [0.02, 10.59, 55.3], [2.0, 8.69, 55.36], [2.0, 10.59, 54.2], [0.03, 8.68, 51.56], [0.03, 10.59, 50.4], [2.0, 8.68, 50.46], [2.0, 10.59, 49.3], [0.03, 8.68, 46.81], [0.03, 10.59, 45.66], [2.0, 8.68, 45.71], [2.0, 10.59, 44.55], [0.03, 8.68, 42.06], [0.03, 10.59, 40.91], [2.0, 8.68, 40.96], [2.0, 10.59, 39.81], [0.03, 8.7, 37.3], [0.03, 10.58, 36.12], [2.0, 8.66, 36.2], [2.0, 10.58, 35.01], [0.02, 4.87, 56.46], [0.02, 6.78, 55.3], [2.0, 4.87, 55.36], [2.0, 6.78, 54.2], [0.03, 4.87, 51.56], [0.03, 6.78, 50.4], [2.0, 4.87, 50.46], [2.0, 6.78, 49.3], [0.03, 4.87, 46.81], [0.03, 6.78, 45.66], [2.0, 4.87, 45.71], [2.0, 6.78, 44.55], [0.03, 4.87, 42.06], [0.03, 6.78, 40.91], [2.0, 4.87, 40.96], [2.0, 6.78, 39.81], [0.03, 4.85, 37.38], [0.03, 6.75, 36.19], [2.0, 4.85, 36.29], [2.0, 6.72, 35.13], [0.02, 1.06, 56.46], [0.02, 2.97, 55.3], [2.0, 1.06, 55.36], [2.0, 2.97, 54.2], [0.03, 1.06, 51.56], [0.03, 2.96, 50.4], [2.0, 1.06, 50.46], [2.0, 2.97, 49.3], [0.03, 1.06, 46.81], [0.03, 2.96, 45.66], [2.0, 1.06, 45.71], [2.0, 2.97, 44.55], [0.03, 1.06, 42.06], [0.03, 2.96, 40.91], [2.0, 1.06, 40.96], [2.0, 2.97, 39.81], [0.03, 1.07, 37.41], [0.03, 2.96, 36.24], [2.0, 1.07, 36.34], [2.0, 2.94, 35.14], [0.02, 20.12, 56.46], [0.02, 22.03, 55.3], [2.0, 20.12, 55.36], [2.0, 22.03, 54.2], [0.03, 20.12, 51.56], [0.03, 22.02, 50.4], [2.0, 20.12, 50.46], [2.0, 22.03, 49.3], [0.03, 20.12, 46.81], [0.03, 22.02, 45.66], [2.0, 20.12, 45.71], [2.0, 22.03, 44.55], [0.03, 20.12, 42.06], [0.03, 22.02, 40.91], [2.0, 20.12, 40.96], [2.0, 22.03, 39.81], [0.03, 20.13, 37.39], [0.03, 22.04, 36.25], [2.0, 20.15, 36.3], [2.0, 22.06, 35.16]], "largest_force_eV_per_A": 0.021}, "notes_on_the_results": {"warnings": ["r²SCAN all but closes SnO's gap, so its edges are less sure.", "In r²SCAN's narrower gaps the two crystals' bands overlap, so charge that passes between them may make the offsets too small."]}, "run_times": ["structure search with the learned potential PET-MAD and D3 (220 atoms): 627 s on 16 vCPUs (AMD EPYC).", "r²SCAN+rVV10 potentials and edges of a bulk crystal in our DFT code, 2 runs (4 to 10 atoms): 7 s each on 16 vCPUs (AMD EPYC, Intel Xeon).", "HSE06 band edges of a bulk crystal in our DFT code, 2 runs (4 to 10 atoms): 8 to 13 s each on 16 vCPUs (AMD EPYC).", "r²SCAN+rVV10 relaxation of a slab in our DFT code, 3 runs (100 to 220 atoms): 131 to 1,828 s each on 16 vCPUs (AMD EPYC, Intel Xeon).", "r²SCAN+rVV10 single point of a slab in our DFT code (220 atoms): 383 s on 60 vCPUs (AMD EPYC).", "r²SCAN+rVV10 single point of a slab in our DFT code, 2 runs (100 to 120 atoms): 109 to 185 s each on 16 vCPUs (AMD EPYC, Intel Xeon)."]}